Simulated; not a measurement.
{"formula": "Cs3GdSb2O6", "space_group": "P-3m1", "property": "magnetic ground state among collinear orders", "method": {"name": "r²SCAN", "program": "dft", "known_error": "On compounds whose moments are Gd's in our tests, it told rightly whether a magnet has a net moment or is an antiferromagnet in 74 of 88, and gave a net moment to 14 of the 68 antiferromagnets. Its competing phases and elements may have used any of our builds. Put on one zero, their energies agreed within 0.13 meV per atom in nine of ten, but about one magnetic run in fifty ended in another state."}, "notes": ["The moments are spins alone, and a site's is that within a sphere whose radius is about 0.4 of its atom's shortest bond.", "The values with spin–orbit coupling rest on a further run, with no atom moved and the spins started along c. All the others leave it out.", "The gap in r²SCAN is typically 20 to 30% too narrow, by our tests."], "caution": "Some of these results are doubtful; see the notes after them.", "values": {"magnetic_order": "ferromagnetic", "kind_of_order_is_decided_in_this_method": false, "net_moment_μB_per_formula_unit": 7.0, "magnetisation_T": 0.3, "site_moments_μB": {"Gd": 6.87}, "with_spin_orbit": {"sizes_of_spin_moments_μB": {"Gd": 6.84}, "net_spin_moment_μB_per_formula_unit": 6.97}, "without_it_on_the_same_k_points": {"sizes_of_spin_moments_μB": {"Gd": 6.87}, "net_spin_moment_μB_per_formula_unit": 7.0}, "list_of_orders": [{"order": "spins opposed in 2/3 of the Gd–Gd pairs at 6.29 Å and none at 7.90 Å", "energy_meV_per_magnetic_atom": -0.1}, {"order": "spins opposed in 2/3 of the Gd–Gd pairs at 6.29 Å and all at 7.90 Å", "energy_meV_per_magnetic_atom": -0.1}, {"order": "spins opposed in none of the Gd–Gd pairs at 6.29 Å and all at 7.90 Å", "energy_meV_per_magnetic_atom": 0.0}, {"order": "parallel spins", "energy_meV_per_magnetic_atom": 0}]}, "structure": {"cell": {"a": 6.294, "c": 7.9}, "sites": [["Cs", "1a", 0, 0, 0], ["Cs", "2d", "1/3", "2/3", 0.3267], ["Gd", "1b", 0, 0, 0.5], ["Sb", "2d", "1/3", "2/3", 0.7822], ["O", "6i", 0.1749, 0.8251, 0.6692]], "relaxed_in": "r²SCAN", "starting_structure": "a guess, made by putting other elements into another crystal's structure, and relaxing or resizing it with learned potentials"}, "ground_state": {"method": "r²SCAN", "program": "dft", "energy_above_hull_meV_per_atom": 0}, "notes_on_the_results": {"notes": ["By their coarse meshes of k-points, the list's energies can be several meV off.", "The lowest orders that were compared lie within 1 meV per magnetic atom of each other, so in this method the crystal would order only below about 10 K, if at all, unless other pairs of spins couple more strongly.", "The magnetic order is undecided, since the lowest states are too close to rank with confidence. One of them has opposed spins and no net moment, and the values are for another.", "No state is clearly lower than this one, of those found from four collinear starts. The list's distances and energies, per Gd, are from rougher runs with fewer k-points, on the structure relaxed from parallel spins. With the full k-points, and relaxed only where that promised a gain, the best other state lies 0.1 meV per Gd lower. That is so slight that parallel spins are shown by convention. The gap depends on the order: in r²SCAN and on the same k-points, another state, with opposed spins and no net moment, has a gap that is 0.10 eV wider."]}}